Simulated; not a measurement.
{"formula": "V15Mn", "space_group": "Cmmm", "property": "magnetocrystalline anisotropy and orbital moments", "method": {"name": "r²SCAN with spin–orbit coupling, in the projected form, by second variation, summed by tetrahedra, without the spins' canting", "program": "dft", "known_error": "On 20 ferromagnetic metals in our tests, given their measured structures and orders, it had the measured easy direction for 16 and the anisotropy constant within a factor of two for 10, but another order can reverse its sign. r²SCAN has no unique form for spins that can tilt. On 60 random magnets with small cells, in the DFT code but with smearing, older PAW data and coarser k-meshes, the spin–orbit part in its multicollinear form, which we trust less, differed from the projected form's by a median of 21%, and had the other sign for 6."}, "notes": ["The anisotropy is for 0 K, and includes the dipolar energy. We haven't tested the orbital moments against measurements.", "The remaining notes are on the crystal's structure and ground state.", "r²SCAN can give a metal moments that are too large, or that the real one lacks, and can choose the wrong order."], "caution": "The crystal's structure or ground state is in some doubt; see the notes after the results.", "structure": {"cell": {"a": 5.958, "b": 8.426, "c": 8.391}, "sites": [["V", "2a", 0, 0, 0], ["V", "2b", 0.5, 0, 0], ["V", "2c", 0.5, 0, 0.5], ["V", "4e", 0.25, 0.25, 0], ["V", "4f", 0.25, 0.25, 0.5], ["V", "8n", 0, 0.2516, 0.249], ["V", "8o", 0.2478, 0, 0.2531], ["Mn", "2d", 0, 0, 0.5]], "relaxed_in": "r²SCAN", "starting_structure": "a guess, made by putting other elements into another crystal's structure, and relaxing or resizing it with learned potentials"}, "values": {"anisotropy_constant_MJ_per_m3": 0.017, "anisotropy_energy_meV_per_magnetic_atom": 0.0044, "easy_axis": "a", "hard_axis": "b", "direction_is_clear_of_the_k_point_error": true, "spin_magnetisation_T": 0.06, "orbital_moments_μB": {"spins along a": {"V1": -0.006, "V2": -0.01, "V3": -0.009, "V4": -0.007, "V5": -0.013, "V7": -0.007, "Mn": 0.009}, "spins along c": {"V1": -0.006, "V2": -0.008, "V3": -0.008, "V4": -0.006, "V5": -0.014, "V7": -0.006, "Mn": 0.009}}}, "ground_state": {"method": "r²SCAN", "program": "dft", "energy_above_hull_meV_per_atom": null, "magnetic_order": "ferrimagnetic", "kind_of_order_is_decided_in_this_method": false}, "notes_on_the_results": {"notes": ["In the calculated order, spins are opposed in all of the Mn–V5 pairs at 2.58 Å and in all of the V3–V5 pairs at 2.58 Å. An element's sites are numbered as they come in the structure. The real crystal's pattern can be another.", "Spin–orbit coupling is added to the collinear state by second variation. In r²SCAN the spin moments within atomic spheres are V1 0.33, V2 0.50, V3 −0.62, V4 −0.41, V5 0.81, V6 −0.05, V7 0.39, Mn −1.86 μB. The magnetic atoms are taken to be those of V2, V3, V5 and Mn.", "The easiest direction is a. Spins along c cost 0.0044 meV per magnetic atom more, and along b, the hardest, 0.0118. The barrier between the first two is K = 0.0167 MJ/m³, to within about 0.0013 from the k-points and how they are summed.", "In meV per magnetic atom, the energy along c less that along a is made of +0.0044 from spin–orbit coupling in second variation with smearing, −0.0006 from removing the smearing and +0.0007 from the dipolar fields between the atoms (without a sample's shape). Half the change in each element's spin–orbit energy is V +0.0030, Mn +0.0014. That splits what two elements cause together equally between them, and would add up to the first part if second order were exact.", "Orbital moments are means over a site's atoms, projected on orthogonalised (Löwdin) atomic orbitals, in second variation, and positive where parallel to the atom's spin.", "The anisotropy field 2|K|/M would be 0.75 T and the hardness 2.60, but no field, magnetic hardness or energy product is given as a value where μ₀M is under 0.2 T.", "The dipolar part is summed over the spin density of the run without spin–orbit coupling. It leaves out each atom's field on itself, taking an atom to be all the points that lie nearest to it.", "In its projected form, r²SCAN sees the spin density only along the direction that is being tested, so a tilt of the spins away from that direction has no exchange field. Symmetry lets the spins cant when they lie along some of these directions. The projected form leaves out the energy of that canting, which can exceed the whole anisotropy, and reverse its sign.", "The finest k-mesh has 1,960 points. The directions' energies are summed on it by tetrahedra, which have no smearing but converge more slowly with the k-mesh. The density, the spin and orbital moments and the elements' shares have a Gaussian smearing of 0.1 eV. The PAW data and the cutoff, of 528 eV, are the defaults of the DFT code.", "The remaining notes are on the crystal's structure and ground state.", "The magnetic order is undecided, since the lowest states are too close to rank with confidence.", "The energy above the hull isn't given."]}, "run_times": {"this_property": ["r²SCAN single point (16 atoms, 245 k-points, spin-polarised): 25 s on 8 vCPUs (Intel Xeon).", "NumPy and SciPy, dipolar sum over the spin density: 5 s on 8 vCPUs (Intel Xeon).", "r²SCAN single point with force-theorem magnetic anisotropy, continued from the converged state (16 atoms, 245 k-points, 1,960-point k-mesh for the non-self-consistent bands, spin-polarised): 5.5 min on 8 vCPUs (Intel Xeon).", "Together these used 48 vCPU-minutes."]}}